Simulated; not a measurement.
{"formula": "FrBH4", "space_group": "F-43m", "property": "orbital make-up of the electronic states", "method": {"name": "r²SCAN, with Löwdin's projections of the states", "program": "our DFT code", "known_error": "In our tests on 61 crystals, our DFT code and VASP agreed within 0.05 eV on a centre and 1 point on a share nine times in ten, but another choice of orbitals often changes a share by 10 to 60% of itself, and typically moves a centre by 0.1 eV, or by 0.3 for an early metal's d and 0.7 for a metal's p."}, "notes": ["Our DFT code projects the states on free atoms' orbitals, made orthogonal by Löwdin's method, and our own script averages over energy, so counts and shares are approximate.", "A shell's centre is the mean energy of the middle 80% of its filled states, over all its element's atoms, and its marks are the means around their 10% and 90% points. Its count includes its share of the bonds, so a formally empty shell has one too.", "Energies are from the valence-band top, and states are counted down to −12 eV, or −17 for B 2p. A shell may have gaps between its marks, so its centre is a mean and needn't be a level. Weight in a distant band can pull a mark far out, and the centre too.", "The shares of the highest filled and the lowest empty state are means over any states that are degenerate with them. Those within 0.3 eV can differ, since a flatter band nearby can outweigh that state.", "The values leave out spin–orbit coupling.", "The remaining notes are on the crystal's structure and ground state.", "Nearly all the compounds of Fr from which the hull is built are copies of like elements' compounds, so a missing competing phase is likelier than usual.", "The gap in r²SCAN is typically 20 to 30% too narrow, by our tests.", "With spin–orbit coupling a gap in r²SCAN is usually too narrow, so it needn't be nearer the real one than the gap without."], "caution": "Some of these results are doubtful; see the notes after them.", "values": {"filled_shells": {"B 2p": {"electrons_per_atom": 2.9, "centre_eV": -0.29, "lower_mark_eV": -1.2, "upper_mark_eV": -0.1}, "H 1s": {"electrons_per_atom": 1.0, "centre_eV": -1.54, "lower_mark_eV": -6.0, "upper_mark_eV": -0.1}}, "shares_within_0.3_eV_of_the_valence_band_top_percent": {"H 1s": 49, "B 2p": 45, "the rest": 6}, "shares_within_0.3_eV_of_the_conduction_band_bottom_percent": {"B 2p": 18, "H 1s": 14, "the rest": 67}, "shares_of_the_highest_filled_state_percent": {"H 1s": 48, "B 2p": 43, "the rest": 9}, "shares_of_the_lowest_empty_state_percent": {"B 2p": 25, "H 1s": 16, "the rest": 59}}, "structure": {"cell": {"a": 7.502}, "sites": [["Fr", "4a", 0, 0, 0], ["B", "4b", 0.5, 0.5, 0.5], ["H", "16e", 0.4056, 0.4056, 0.4056]], "relaxed_in": "r²SCAN", "starting_structure": "a guess, made by putting other elements into another crystal's structure, with its cell estimated from like compounds, by learned potentials and a fit to DFT's volumes"}, "ground_state": {"method": "r²SCAN", "program": "our DFT code", "energy_above_hull_meV_per_atom": 0, "magnetic_order": "none"}, "notes_on_the_results": {"notes": ["The rest of the states lies in shells that aren't named, such as most elements' outer s, or in no orbital, as between the atoms. At the conduction-band bottom it is so large that the named shells are a poor description. Most metals' empty p shells aren't projected on, so their neighbours' counts and shares take in part of that weight."]}, "run_times": {"this_property": ["Our DFT code, r²SCAN single point with density of states (6 atoms, 6×6×6 k-mesh, 13×13×13 k-mesh for the density of states): 11 s on 4 vCPUs (Intel Xeon)."]}}